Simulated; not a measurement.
{"series": "Zn at the Σ5 (210)[001] symmetric tilt boundary of fcc metals", "what_changes": "the host", "about": "These values are gathered from the members' own records, and the series may have further members that aren't given here. A pair of members is compared in the methods that have both. The methods disagree on it if two put it in opposite orders, each by more than any stated margin, and it's otherwise too close to tell if one is within that margin. Signs are counted likewise. A percentage is null where the mean size is within the margin. Agreement between methods doesn't show that they're right.", "quantities": [{"quantity": "segregation energy, in eV: the guest's lowest form at the boundary less its lowest in the bulk, so negative where it's bound", "methods_and_checks": ["r²SCAN relaxations, from a learned potential's search, with the other methods as single points on those structures, scaled to their own lattices. They're at 0 K, with one guest in a small periodic cell. In our tests on 14 cases in metals, twice the area moved the lowest segregation energy by 0.04 eV on average (6% of the mean size, and at most 0.20 eV), and the change in the work of separation by 0.05 eV on average (5% of the mean size, and at most 0.39 eV). Harder searches on other potentials found a form over 0.05 eV lower, in the bulk or at the boundary, in none of 40 random cases, and on the faces in 1 of 40. This sort missed its lab check, of segregation energies in metals. Differences between guests' enthalpies in one metal were off by 0.43 eV, or 139% of their measured size. The median of three of our higher-energy boundaries stood for a polycrystal. Ours is the lowest site's energy at 0 K, while a measurement is made hot, and averages over many sites."], "members": [{"member": "Cu", "r²SCAN": -0.16, "PBEsol": -0.17, "RPBE": -0.15}, {"member": "Rh", "r²SCAN": -0.25, "PBEsol": -0.32, "RPBE": -0.24}, {"member": "Ir", "r²SCAN": -0.37, "PBEsol": -0.44, "RPBE": -0.35}], "agreement": {"margin": 0.05, "all methods": {"on_each_member's_sign": {"agree": 3, "disagree": 0}, "on_each_pair's_order": {"agree": 3, "disagree": 0}}, "PBEsol against r²SCAN": {"on_each_member's_sign": {"agree": 3, "disagree": 0}, "on_each_pair's_order": {"agree": 3, "disagree": 0}, "mean_difference": -0.05, "mean_absolute_difference_as_percent_of_the_mean_size": 19.2, "mean_absolute_difference_in_changes_between_members_as_percent_of_their_mean_size": 28.6}, "RPBE against r²SCAN": {"on_each_member's_sign": {"agree": 3, "disagree": 0}, "on_each_pair's_order": {"agree": 3, "disagree": 0}, "mean_difference": 0.0133, "mean_absolute_difference_as_percent_of_the_mean_size": 5.1, "mean_absolute_difference_in_changes_between_members_as_percent_of_their_mean_size": 4.8}}}, {"quantity": "change in the ideal work of separation, in eV for each guest, when the boundary is parted into two free faces, with the guest in its lowest form on or just under either face", "methods_and_checks": ["r²SCAN relaxations, from a learned potential's search, with the other methods as single points on those structures, scaled to their own lattices. They're at 0 K, with one guest in a small periodic cell. In our tests on 14 cases in metals, twice the area moved the lowest segregation energy by 0.04 eV on average (6% of the mean size, and at most 0.20 eV), and the change in the work of separation by 0.05 eV on average (5% of the mean size, and at most 0.39 eV). Harder searches on other potentials found a form over 0.05 eV lower, in the bulk or at the boundary, in none of 40 random cases, and on the faces in 1 of 40. This sort passed its lab check, of the sign of a guest's effect on cohesion in metals. Most of those measurements are loose, and the size of the change is unchecked."], "members": [{"member": "Cu", "r²SCAN": -0.18, "PBEsol": -0.2, "RPBE": -0.14}, {"member": "Rh", "note": "In r²SCAN, on the faces, the cell without the guest is magnetic, which may be an artefact.", "r²SCAN": -0.67, "PBEsol": -0.78, "RPBE": -0.65}, {"member": "Ir", "note": "So its faces are metastable, and the value of a guest that disturbs them is unsure by up to about 0.5 eV.", "r²SCAN": -1.19, "PBEsol": -1.29, "RPBE": -1.18}], "agreement": {"margin": 0.05, "all methods": {"on_each_member's_sign": {"agree": 3, "disagree": 0}, "on_each_pair's_order": {"agree": 3, "disagree": 0}}, "PBEsol against r²SCAN": {"on_each_member's_sign": {"agree": 3, "disagree": 0}, "on_each_pair's_order": {"agree": 3, "disagree": 0}, "mean_difference": -0.0767, "mean_absolute_difference_as_percent_of_the_mean_size": 11.3, "mean_absolute_difference_in_changes_between_members_as_percent_of_their_mean_size": 8.9}, "RPBE against r²SCAN": {"on_each_member's_sign": {"agree": 3, "disagree": 0}, "on_each_pair's_order": {"agree": 3, "disagree": 0}, "mean_difference": 0.0233, "mean_absolute_difference_as_percent_of_the_mean_size": 3.4, "mean_absolute_difference_in_changes_between_members_as_percent_of_their_mean_size": 3.0}}}]}